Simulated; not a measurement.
{"series": "Paramagnetic pairs with a vacancy of Si in 4H-SiC, at the charge -1", "what_changes": "its partner (a small v is a vacancy)", "about": "These values are gathered from the members' own records, and the series may have further members that aren't given here. A pair of members is compared in the methods that have both. The methods disagree on it if two put it in opposite orders, each by more than any stated margin, and it's otherwise too close to tell if one is within that margin. Signs are counted likewise. A percentage is null where the mean size is within the margin. Agreement between methods doesn't show that they're right.", "quantities": [{"quantity": "the principal hyperfine coupling of ¹³C, for the shell and along the axis where it's largest in HSE06, in MHz", "methods_and_checks": ["These are calculated by DFT in VASP, in HSE06, a dielectric-dependent PBE0, r²SCAN and PBEsol, all at HSE06's static structure, with no spin–orbit coupling. Even in the hybrids, a small isotropic part can be off by tens of per cent or more for that reason, as each record's tests on radicals show. Each cell has one k-point. For the same spin density a coupling goes as 1/S. Against measured couplings, HSE06's median error in size was 7% for nuclei other than transition-metal guests' own, which passed our check, and 39% for those, which missed it: d³ and d⁵ ions were too small, and the d⁷ and d⁸ ions of Co, Ni and Cu too large."], "members": [{"member": "As_Si, S = 1", "note": "on the quasi-cubic site of Si and the quasi-cubic site of Si; another state is close", "HSE06": 120.0, "DD-PBE0": 111.0, "r²SCAN": 140.0, "PBEsol": 94.5}, {"member": "C_Si, S = 3/2", "note": "on the hexagonal site of Si and the quasi-cubic site of Si; another state is close", "HSE06": 84.4, "DD-PBE0": 79.8, "r²SCAN": 103.0, "PBEsol": 69.2}, {"member": "F_i, S = 1", "note": "on the hexagonal site of Si; another state is close", "HSE06": 104.0, "DD-PBE0": 98.0, "r²SCAN": 122.0, "PBEsol": 86.6}, {"member": "H_i, S = 1", "note": "on the hexagonal site of Si", "HSE06": 106.0, "DD-PBE0": 99.2, "r²SCAN": 122.0, "PBEsol": 86.6}, {"member": "N_C, S = 1", "note": "on the hexagonal site of C and the quasi-cubic site of Si", "HSE06": 109.0, "DD-PBE0": 103.0, "r²SCAN": 123.0, "PBEsol": 91.5}, {"member": "O_C, S = 1/2", "note": "on the hexagonal site of C and the quasi-cubic site of Si", "HSE06": 238.0, "DD-PBE0": 220.0, "r²SCAN": 276.0, "PBEsol": 176.0}, {"member": "O_i, S = 1/2", "note": "on the hexagonal site of Si", "HSE06": 244.0, "DD-PBE0": 229.0, "r²SCAN": 290.0, "PBEsol": 187.0}, {"member": "P_Si, S = 1", "note": "on the hexagonal site of Si and the quasi-cubic site of Si", "HSE06": 111.0, "DD-PBE0": 104.0, "r²SCAN": 130.0, "PBEsol": 91.1}, {"member": "S_C, S = 1/2", "note": "on the hexagonal site of C and the quasi-cubic site of Si", "HSE06": 231.0, "DD-PBE0": 216.0, "r²SCAN": 277.0, "PBEsol": 172.0}, {"member": "V_Si, S = 1", "note": "on the hexagonal site of Si and the quasi-cubic site of Si; another state is close", "HSE06": 119.0, "DD-PBE0": 112.0, "r²SCAN": 139.0, "PBEsol": 96.7}, {"member": "v_C, S = 1/2", "note": "on the quasi-cubic site of C and the quasi-cubic site of Si", "HSE06": 226.0, "DD-PBE0": 205.0, "r²SCAN": 261.0, "PBEsol": 163.0}], "agreement": {"margin": 1.0, "all methods": {"on_each_member's_sign": {"agree": 11, "disagree": 0}, "on_each_pair's_order": {"agree": 49, "disagree": 0, "too_close_to_tell": 6}}, "DD-PBE0 against HSE06": {"on_each_member's_sign": {"agree": 11, "disagree": 0}, "on_each_pair's_order": {"agree": 53, "disagree": 0, "too_close_to_tell": 2}, "mean_difference": -10.5, "mean_absolute_difference_as_percent_of_the_mean_size": 6.8, "mean_absolute_difference_in_changes_between_members_as_percent_of_their_mean_size": 9.0}, "r²SCAN against HSE06": {"on_each_member's_sign": {"agree": 11, "disagree": 0}, "on_each_pair's_order": {"agree": 50, "disagree": 0, "too_close_to_tell": 5}, "mean_difference": 26.4, "mean_absolute_difference_as_percent_of_the_mean_size": 17.2, "mean_absolute_difference_in_changes_between_members_as_percent_of_their_mean_size": 19.1}, "PBEsol against HSE06": {"on_each_member's_sign": {"agree": 11, "disagree": 0}, "on_each_pair's_order": {"agree": 52, "disagree": 0, "too_close_to_tell": 3}, "mean_difference": -34.4, "mean_absolute_difference_as_percent_of_the_mean_size": 22.3, "mean_absolute_difference_in_changes_between_members_as_percent_of_their_mean_size": 31.9}}}, {"quantity": "the principal hyperfine coupling of ²⁹Si, for the shell and along the axis where it's largest in HSE06, in MHz", "methods_and_checks": ["These are calculated by DFT in VASP, in HSE06, a dielectric-dependent PBE0, r²SCAN and PBEsol, all at HSE06's static structure, with no spin–orbit coupling. Even in the hybrids, a small isotropic part can be off by tens of per cent or more for that reason, as each record's tests on radicals show. Each cell has one k-point. For the same spin density a coupling goes as 1/S. Against measured couplings, HSE06's median error in size was 7% for nuclei other than transition-metal guests' own, which passed our check, and 39% for those, which missed it: d³ and d⁵ ions were too small, and the d⁷ and d⁸ ions of Co, Ni and Cu too large."], "members": [{"member": "As_Si, S = 1", "note": "on the quasi-cubic site of Si and the quasi-cubic site of Si; another state is close. In PBEsol this coupling differs between the one k-point and a mesh by 21% of the larger.", "HSE06": 17.4, "DD-PBE0": 15.5, "r²SCAN": 16.6, "PBEsol": 12.2}, {"member": "C_Si, S = 3/2", "note": "on the hexagonal site of Si and the quasi-cubic site of Si; another state is close", "HSE06": 12.9, "DD-PBE0": 11.7, "r²SCAN": 12.8, "PBEsol": 9.77}, {"member": "F_i, S = 1", "note": "on the hexagonal site of Si; another state is close", "HSE06": 14.0, "DD-PBE0": 12.5, "r²SCAN": 13.2, "PBEsol": 10.0}, {"member": "H_i, S = 1", "note": "on the hexagonal site of Si", "HSE06": 12.8, "DD-PBE0": 11.6, "r²SCAN": 12.4, "PBEsol": 9.56}, {"member": "N_C, S = 1", "note": "on the hexagonal site of C and the quasi-cubic site of Si. In PBEsol this coupling differs between the one k-point and a mesh by 25% of the larger.", "HSE06": 15.2, "DD-PBE0": 13.7, "r²SCAN": 14.5, "PBEsol": 11.0}, {"member": "O_C, S = 1/2", "note": "on the hexagonal site of C and the quasi-cubic site of Si", "HSE06": 33.2, "DD-PBE0": 29.2, "r²SCAN": 31.8, "PBEsol": 21.5}, {"member": "O_i, S = 1/2", "note": "on the hexagonal site of Si", "HSE06": 33.7, "DD-PBE0": 30.0, "r²SCAN": 33.1, "PBEsol": 22.0}, {"member": "P_Si, S = 1", "note": "on the hexagonal site of Si and the quasi-cubic site of Si. In PBEsol this coupling differs between the one k-point and a mesh by 22% of the larger.", "HSE06": 15.4, "DD-PBE0": 13.8, "r²SCAN": 14.7, "PBEsol": 11.1}, {"member": "S_C, S = 1/2", "note": "on the hexagonal site of C and the quasi-cubic site of Si", "HSE06": 35.4, "DD-PBE0": 31.8, "r²SCAN": 35.0, "PBEsol": 24.1}, {"member": "V_Si, S = 1", "note": "on the hexagonal site of Si and the quasi-cubic site of Si; another state is close", "HSE06": 14.0, "DD-PBE0": 12.5, "r²SCAN": 13.5, "PBEsol": 10.0}, {"member": "v_C, S = 1/2", "note": "on the quasi-cubic site of C and the quasi-cubic site of Si. In PBEsol this coupling differs between the one k-point and a mesh by 10% of the larger.", "HSE06": 32.9, "DD-PBE0": 28.6, "r²SCAN": 31.1, "PBEsol": 21.2}], "agreement": {"margin": 1.0, "all methods": {"on_each_member's_sign": {"agree": 11, "disagree": 0}, "on_each_pair's_order": {"agree": 43, "disagree": 0, "too_close_to_tell": 12}}, "DD-PBE0 against HSE06": {"on_each_member's_sign": {"agree": 11, "disagree": 0}, "on_each_pair's_order": {"agree": 45, "disagree": 0, "too_close_to_tell": 10}, "mean_difference": -2.36, "mean_absolute_difference_as_percent_of_the_mean_size": 11.0, "mean_absolute_difference_in_changes_between_members_as_percent_of_their_mean_size": 12.9}, "r²SCAN against HSE06": {"on_each_member's_sign": {"agree": 11, "disagree": 0}, "on_each_pair's_order": {"agree": 45, "disagree": 0, "too_close_to_tell": 10}, "mean_difference": -0.745, "mean_absolute_difference_as_percent_of_the_mean_size": 3.5, "mean_absolute_difference_in_changes_between_members_as_percent_of_their_mean_size": 4.9}, "PBEsol against HSE06": {"on_each_member's_sign": {"agree": 11, "disagree": 0}, "on_each_pair's_order": {"agree": 43, "disagree": 0, "too_close_to_tell": 12}, "mean_difference": -6.77, "mean_absolute_difference_as_percent_of_the_mean_size": 31.4, "mean_absolute_difference_in_changes_between_members_as_percent_of_their_mean_size": 39.3}}}]}